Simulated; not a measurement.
{"material": "Fd-3m Si(111) on Fd-3m C(111)", "family": "junctions of semiconductors and insulators", "design": {"substrate": "C", "film": "Si", "fit": 1}, "method": "One abrupt interface between two stoichiometric slabs in vacuum, at 0 K, with the film strained to the substrate. Indices are on the axes of each space group's standard setting. Each crystal was relaxed beforehand in r²SCAN+rVV10 in VASP. The learned potential PET-MAD ranked its faces and endings, and with D3 chose the arrangement, and but for magnetic metals and some other magnets set the film's thinning and inner displacements and each slab's far face, which DFT holds as they are. r²SCAN+rVV10 in our DFT code (PAW, 480 eV, dipole correction) relaxed up to 6 Å on each side of the interface, and the same atoms of each slab alone, for up to three pairs of endings. The values are those of the pair with the highest work of separation less the cost of its two cuts, which is the potential's less what the bare slabs gain in DFT. A bare slab of diamond, Si, Ge or SiC is then run again, as a single point, from parallel and opposed spins on its atoms that lack a fourth neighbour. If that lowers it by over 0.02 J/m², the joined cell is run from the same start, in both directions. A cell that spin lowers by over 0.005 J/m², and leaves with a force of over 0.3 eV/Å, is relaxed again with it, and each cell's lowest state counts. That is done for the first pair of endings, and for any other that trails it by less than the first's bare slabs gain plus 0.15 J/m², and their ranking then counts each joined cell's gain too. Band edges are those of the unstrained bulk crystals in HSE06, plus any spin–orbit shift, lined up by the atoms' potentials in each slab's middle, and followed to the interface along any field there.", "check_against_measurements": {"summary": "The valence offsets were compared with published measurements on 103 pairs, whatever face was measured, and the conduction offsets on 40, many of them derived from measured gaps. They were 0.91 and 0.93 eV off (root mean square). Half of the valence offsets were within 0.38 eV, but 19 missed by over 1 eV, and the worst by 3.9 eV. Sorted afterwards, those with a face that is said to be made neutral by a partly filled plane, or with a warning of a field, did no better than predicting no change, and those with a gap of over 6 eV were about 1.2 eV off. The work and the dipole are unchecked. About a fifth of the library was added after this comparison: most of its magnets, ordered alloys and semimetals, every crystal of over 24 atoms, and those with Pr, Nd or a noble gas.", "properties": {"valence offset": {"bar": "missed, with a mean error in a change of 0.92 eV, against a bar of 0.35 and 1.76 for predicting no change", "least_change_taken_as_resolved": "0.95 eV"}, "conduction offset": {"bar": "missed, with a mean error in a change of 0.70 eV, against a bar of 0.35 and 1.42 for predicting no change", "least_change_taken_as_resolved": "0.95 eV"}}}, "known_limit": "Our DFT code often warns that a k-mesh, which is shifted off Γ, lacks the crystal's symmetry. For 107 bulk crystals with that warning, the HSE06 gaps were within 0.1 eV of VASP's. Its effect on the slabs is untested.", "warnings": ["Nothing tests how far the two crystals would react in time, or whether this interface could be grown. Other faces, endings or oxygen contents can give very different values."], "caution": "Some of these results are doubtful; see the notes after them.", "substrate": {"formula": "C", "space_group": "Fd-3m", "lattice_lengths_A": [3.559, 3.559, 3.559], "face": "(111)", "cells_in_the_ending": 1, "outer_planes_before_relaxing": "C, C at 0.5 Å, C at 2.1 Å, C at 2.6 Å", "hse06_gap_eV": 5.3, "r2scan_rvv10_gap_without_spin_orbit_coupling_eV": 4.34, "spin_orbit_coupling_included": false, "bare_ionisation_energy_eV": null, "bare_electron_affinity_eV": null}, "film": {"formula": "Si", "space_group": "Fd-3m", "lattice_lengths_A": [5.431, 5.431, 5.431], "face": "(111)", "cells_in_the_ending": 1, "outer_planes_before_relaxing": "Si, Si at 0.8 Å", "note": "The lattice lengths are the unstrained crystal's, and the bare levels the strained film's.", "hse06_gap_eV": 1.12, "r2scan_rvv10_gap_without_spin_orbit_coupling_eV": 0.72, "spin_orbit_coupling_included": false, "bare_ionisation_energy_eV": 5.17, "bare_electron_affinity_eV": 4.05}, "fit": "3 cells of Si(111) on 7 of C(111), with [11-2] along [2-31], in 38.4 Å² and 156 atoms; the film is strained by +0.1% and +0.1% in the plane and +0.0% along its normal", "values": {"valence_offset_eV": 1.04, "conduction_offset_eV": -3.14, "work_of_separation_J_per_m2": null, "shortest_distance_across_A": 1.98, "interface_dipole_eV": null, "alignment": "straddling (type I), with the lower conduction edge in Si and the higher valence edge in Si"}, "standard_errors": {}, "definitions": {"valence_offset_eV": "The film's valence edge less the substrate's.", "conduction_offset_eV": "The film's conduction edge less the substrate's.", "work_of_separation_J_per_m2": "The energy to part the interface into two relaxed slabs, with the film still strained.", "shortest_distance_across_A": "The shortest distance between an atom of the substrate and one of the film.", "interface_dipole_eV": "How far joining raises the film's levels against the substrate's, from where a common vacuum level puts them."}, "search": ["C ends, before relaxing and in one cell of its face, in C, C at 0.5 Å, C at 2.1 Å, C at 2.6 Å", "Si ends, before relaxing and in one cell of its face, in Si, Si at 0.8 Å", "the far face of C, away from the interface, is capped with hydrogen, which the count of atoms includes", "the far face of Si, away from the interface, is capped with hydrogen, which the count of atoms includes"], "other_endings": [], "bonding": "shortest distance across 1.98 Å (Si–C, the film's atom first); contacts within 1.17 times their covalent radii and 0.7 Å of both atoms' shortest: Si–C 10.4 per nm² at 1.98–2.15 Å", "structure": {"cell_A": [[-1.258, 6.538, 0.0], [-5.033, -4.359, 0.0], [0.0, 0.0, 53.76]], "symbols": "C C C C C C C C C C C C C C H C C C C C C C C C C C C C C H C C C C C C C C C C C C C C H C C C C C C C C C C C C C C H C C C C C C C C C C C C C C H C C C C C C C C C C C C C C H C C C C C C C C C C C C C C H Si Si Si Si Si Si Si Si Si Si Si Si Si Si Si Si H Si Si Si Si Si Si Si Si Si Si Si Si Si Si Si Si H Si Si Si Si Si Si Si Si Si Si Si Si Si Si Si Si H", "substrate_atoms": 105, "positions_from_the_learned_potential_A": [[-2.52, -1.45, 7.98], [-3.77, -0.73, 8.47], [-3.77, -0.73, 10.01], [-3.77, -2.18, 10.52], [-3.77, -2.18, 12.06], [-2.52, -1.45, 12.57], [-2.52, -1.45, 14.11], [-3.77, -0.73, 14.63], [-3.77, -0.73, 16.17], [-3.77, -2.18, 16.68], [-3.78, -2.19, 18.23], [-2.52, -1.46, 18.71], [-2.52, -1.45, 20.24], [-3.74, -0.72, 20.72], [-2.51, -1.45, 6.88], [-3.77, 0.73, 7.98], [-5.03, 1.45, 8.47], [-5.03, 1.45, 10.01], [-5.03, -0.0, 10.52], [-5.03, 0.0, 12.06], [-3.77, 0.73, 12.57], [-3.77, 0.73, 14.11], [-5.03, 1.45, 14.63], [-5.03, 1.45, 16.17], [-5.03, 0.0, 16.68], [-5.04, -0.01, 18.22], [-3.78, 0.72, 18.7], [-3.77, 0.71, 20.25], [-5.01, 1.42, 20.83], [-3.77, 0.73, 6.88], [-1.26, 0.73, 7.98], [-2.52, 1.45, 8.47], [-2.52, 1.45, 10.01], [-2.52, -0.0, 10.52], [-2.52, 0.0, 12.06], [-1.26, 0.73, 12.57], [-1.26, 0.73, 14.11], [-2.52, 1.45, 14.63], [-2.52, 1.45, 16.17], [-2.52, 0.0, 16.68], [-2.52, -0.0, 18.2], [-1.26, 0.72, 18.71], [-1.27, 0.72, 20.24], [-2.52, 1.41, 20.71], [-1.26, 0.73, 6.88], [-2.52, 2.91, 7.98], [-3.77, 3.63, 8.47], [-3.77, 3.63, 10.01], [-3.77, 2.18, 10.52], [-3.77, 2.18, 12.06], [-2.52, 2.91, 12.57], [-2.52, 2.91, 14.11], [-3.77, 3.63, 14.63], [-3.77, 3.63, 16.17], [-3.77, 2.18, 16.68], [-3.78, 2.18, 18.23], [-2.52, 2.9, 18.73], [-2.51, 2.9, 20.35], [-3.77, 3.67, 20.83], [-2.51, 2.91, 6.88], [-5.03, 2.91, 7.98], [-5.03, -2.91, 8.47], [-5.03, -2.91, 10.01], [-6.29, 2.18, 10.52], [0.0, 0.0, 12.06], [-5.03, 2.91, 12.57], [-5.03, 2.91, 14.11], [-5.03, -2.91, 14.63], [-5.03, -2.91, 16.17], [0.0, 0.0, 16.68], [-6.29, 2.17, 18.23], [-5.03, 2.9, 18.76], [-5.03, 2.9, 20.37], [-5.07, -2.92, 20.83], [-5.03, 2.91, 6.88], [-5.03, -1.45, 7.98], [-1.26, 3.63, 8.47], [-1.26, 3.63, 10.01], [-1.26, 2.18, 10.52], [-1.26, 2.18, 12.06], [-5.03, -1.45, 12.57], [-5.03, -1.45, 14.11], [-1.26, 3.63, 14.63], [-1.26, 3.63, 16.17], [-1.26, 2.18, 16.68], [-1.26, 2.18, 18.22], [-5.03, -1.46, 18.74], [-5.03, -1.44, 20.35], [-1.26, 3.63, 20.82], [-5.03, -1.45, 6.88], [-1.26, 5.08, 7.98], [-1.26, -0.73, 8.47], [-1.26, -0.73, 10.01], [-2.52, 4.36, 10.52], [-2.52, 4.36, 12.06], [-1.26, 5.09, 12.57], [-1.26, 5.09, 14.11], [-1.26, -0.73, 14.63], [-1.26, -0.73, 16.17], [-2.52, 4.36, 16.68], [-2.52, 4.36, 18.22], [-1.26, 5.08, 18.74], [-1.27, 5.08, 20.36], [-1.29, -0.71, 20.73], [-1.26, 5.08, 6.88], [-4.18, -1.45, 45.38], [-5.02, 2.91, 44.63], [-5.02, 2.9, 42.28], [-3.35, 4.36, 41.5], [-3.35, 4.35, 39.15], [-4.19, -1.46, 38.37], [-4.19, -1.46, 36.02], [-5.03, 2.9, 35.23], [-5.03, 2.9, 32.88], [-3.35, 4.35, 32.1], [-3.35, 4.35, 29.74], [-4.19, -1.46, 28.96], [-4.19, -1.37, 26.59], [-5.03, 2.9, 26.13], [-5.03, 2.91, 23.87], [-3.53, 4.16, 22.69], [-4.18, -1.45, 46.88], [-1.66, 5.82, 45.38], [-1.24, 3.64, 44.63], [-1.25, 3.63, 42.28], [-4.6, 0.72, 41.5], [-4.61, 0.72, 39.15], [-1.68, 5.81, 38.37], [-1.68, 5.81, 36.02], [-1.26, 3.63, 35.23], [-1.26, 3.63, 32.88], [-4.61, 0.72, 32.1], [-4.61, 0.72, 29.74], [-1.68, 5.81, 28.96], [-1.75, 5.77, 26.6], [-1.25, 3.63, 25.68], [-1.27, 3.63, 22.97], [-4.72, 0.97, 22.7], [-1.66, 5.82, 46.88], [-2.92, 2.18, 45.38], [-2.5, 0.0, 44.63], [-2.51, -0.0, 42.28], [-0.83, 1.45, 41.5], [-0.84, 1.45, 39.15], [-2.93, 2.17, 38.37], [-2.93, 2.17, 36.02], [-2.52, -0.01, 35.23], [-2.52, -0.01, 32.88], [-0.84, 1.45, 32.1], [-0.84, 1.45, 29.74], [-2.93, 2.17, 28.96], [-2.86, 2.13, 26.59], [-2.52, -0.01, 25.63], [-2.53, 0.01, 22.57], [-0.58, 1.4, 22.7], [-2.92, 2.19, 46.88]], "relaxed_positions_A": [[-2.52, -1.45, 7.98], [-3.77, -0.73, 8.47], [-3.77, -0.73, 10.01], [-3.77, -2.18, 10.52], [-3.77, -2.18, 12.06], [-2.52, -1.45, 12.57], [-2.52, -1.45, 14.11], [-3.77, -0.73, 14.63], [-3.77, -0.73, 16.17], [-3.77, -2.18, 16.68], [-3.78, -2.18, 18.23], [-2.52, -1.45, 18.71], [-2.52, -1.44, 20.27], [-3.77, -0.72, 20.66], [-2.51, -1.45, 6.88], [-3.77, 0.73, 7.98], [-5.03, 1.45, 8.47], [-5.03, 1.45, 10.01], [-5.03, -0.0, 10.52], [-5.03, 0.0, 12.06], [-3.77, 0.73, 12.57], [-3.77, 0.73, 14.11], [-5.03, 1.45, 14.63], [-5.03, 1.45, 16.17], [-5.03, 0.0, 16.68], [-5.04, -0.0, 18.23], [-3.78, 0.73, 18.71], [-3.78, 0.72, 20.27], [-5.0, 1.43, 20.85], [-3.77, 0.73, 6.88], [-1.26, 0.73, 7.98], [-2.52, 1.45, 8.47], [-2.52, 1.45, 10.01], [-2.52, -0.0, 10.52], [-2.52, 0.0, 12.06], [-1.26, 0.73, 12.57], [-1.26, 0.73, 14.11], [-2.52, 1.45, 14.63], [-2.52, 1.45, 16.17], [-2.52, 0.0, 16.68], [-2.52, 0.0, 18.21], [-1.26, 0.73, 18.71], [-1.26, 0.73, 20.27], [-2.52, 1.44, 20.65], [-1.26, 0.73, 6.88], [-2.52, 2.91, 7.98], [-3.77, 3.63, 8.47], [-3.77, 3.63, 10.01], [-3.77, 2.18, 10.52], [-3.77, 2.18, 12.06], [-2.52, 2.91, 12.57], [-2.52, 2.91, 14.11], [-3.77, 3.63, 14.63], [-3.77, 3.63, 16.17], [-3.77, 2.18, 16.68], [-3.78, 2.19, 18.23], [-2.52, 2.91, 18.74], [-2.51, 2.91, 20.34], [-3.77, 3.67, 20.85], [-2.51, 2.91, 6.88], [-5.03, 2.91, 7.98], [-5.03, -2.91, 8.47], [-5.03, -2.91, 10.01], [-6.29, 2.18, 10.52], [0.0, 0.0, 12.06], [-5.03, 2.91, 12.57], [-5.03, 2.91, 14.11], [-5.03, -2.91, 14.63], [-5.03, -2.91, 16.17], [0.0, 0.0, 16.68], [-6.29, 2.18, 18.23], [-5.04, 2.91, 18.78], [-5.03, 2.91, 20.4], [-5.07, -2.92, 20.85], [-5.03, 2.91, 6.88], [-5.03, -1.45, 7.98], [-1.26, 3.63, 8.47], [-1.26, 3.63, 10.01], [-1.26, 2.18, 10.52], [-1.26, 2.18, 12.06], [-5.03, -1.45, 12.57], [-5.03, -1.45, 14.11], [-1.26, 3.63, 14.63], [-1.26, 3.63, 16.17], [-1.26, 2.18, 16.68], [-1.26, 2.18, 18.23], [-5.04, -1.46, 18.74], [-5.05, -1.45, 20.34], [-1.26, 3.64, 20.82], [-5.03, -1.45, 6.88], [-1.26, 5.08, 7.98], [-1.26, -0.73, 8.47], [-1.26, -0.73, 10.01], [-2.52, 4.36, 10.52], [-2.52, 4.36, 12.06], [-1.26, 5.09, 12.57], [-1.26, 5.09, 14.11], [-1.26, -0.73, 14.63], [-1.26, -0.73, 16.17], [-2.52, 4.36, 16.68], [-2.52, 4.36, 18.23], [-1.25, 5.09, 18.74], [-1.26, 5.08, 20.34], [-1.27, -0.72, 20.66], [-1.26, 5.08, 6.88], [-4.18, -1.44, 45.39], [-5.02, 2.92, 44.63], [-5.02, 2.91, 42.29], [-3.35, 4.36, 41.51], [-3.36, 4.36, 39.16], [-4.19, -1.45, 38.37], [-4.19, -1.45, 36.02], [-5.03, 2.91, 35.24], [-5.03, 2.91, 32.88], [-3.36, 4.36, 32.1], [-3.36, 4.36, 29.75], [-4.19, -1.45, 28.96], [-4.22, -1.39, 26.61], [-5.04, 2.91, 26.12], [-5.03, 2.91, 23.87], [-3.52, 4.2, 22.74], [-4.18, -1.44, 46.88], [-1.66, 5.82, 45.39], [-1.25, 3.64, 44.63], [-1.25, 3.64, 42.29], [-4.61, 0.73, 41.51], [-4.61, 0.73, 39.16], [-1.68, 5.81, 38.37], [-1.68, 5.81, 36.02], [-1.26, 3.63, 35.24], [-1.26, 3.63, 32.88], [-4.61, 0.73, 32.1], [-4.61, 0.73, 29.75], [-1.68, 5.81, 28.96], [-1.72, 5.76, 26.6], [-1.26, 3.63, 25.68], [-1.26, 3.64, 22.96], [-4.67, 0.95, 22.74], [-1.66, 5.82, 46.88], [-2.92, 2.19, 45.39], [-2.5, 0.01, 44.63], [-2.51, 0.0, 42.29], [-0.83, 1.46, 41.51], [-0.84, 1.45, 39.16], [-2.94, 2.18, 38.37], [-2.94, 2.18, 36.02], [-2.52, -0.0, 35.24], [-2.52, -0.0, 32.88], [-0.84, 1.45, 32.1], [-0.84, 1.45, 29.75], [-2.94, 2.18, 28.96], [-2.87, 2.17, 26.61], [-2.51, 0.0, 25.73], [-2.52, 0.0, 23.28], [-0.62, 1.4, 22.74], [-2.92, 2.19, 46.88]], "largest_force_eV_per_A": 0.229}, "spins_of_the_dangling_bonds": ["from a start with parallel spins, and in our DFT code's spheres, the 7 atoms with dangling bonds on C's joining face keep 0.37 µB when it's bare, and 0.01 to 0.28 µB, of both signs, in the joined cell", "spin on the dangling bonds of its joining face lowers C's bare slab by 1.24 J/m², once it's relaxed again", "from a start with opposed spins, and in our DFT code's spheres, the 3 atoms with dangling bonds on Si's joining face keep 0.22 to 0.24 µB, of both signs, when it's bare, and next to none in the joined cell", "spin on the dangling bonds of its joining face lowers Si's bare slab by 0.21 J/m², once it's relaxed again", "starting the dangling bonds with spin lowers the joined cell by 0.10 J/m², once it's relaxed again"], "notes_on_the_results": {"warnings": ["Alone, the slab of Si isn't fully reconstructed, and only its spins keep states out of the depths of its gap. Its bare levels, the dipole and the work may therefore be far from a real surface's, and so may the line-up where the crystals hardly bond.", "Alone, the slab of C has states deep in its gap, as a face that isn't fully reconstructed does. Its bare levels, the dipole and the work may therefore be far from a real surface's, and so may the line-up where the crystals hardly bond.", "The dangling bonds' spins were started only in the collinear ways that the method names, on structures that were found without them. r²SCAN often favours magnetism too much, and the real face may have none."], "why_null": "Values of bare_ionisation_energy_eV, bare_electron_affinity_eV, work_of_separation_J_per_m2 and interface_dipole_eV that aren't known to be sound are left out."}, "run_times": ["structure search with the learned potential PET-MAD and D3 (156 atoms): 360 s on 16 vCPUs (AMD EPYC).", "r²SCAN+rVV10 potentials and edges of a bulk crystal in our DFT code, 2 runs (2 atoms): 5 to 7 s each on 16 vCPUs (AMD EPYC, Intel Xeon).", "HSE06 band edges of a bulk crystal in our DFT code, 2 runs (2 atoms): 4 to 6 s each on 16 vCPUs (AMD EPYC, Intel Xeon).", "r²SCAN+rVV10 relaxation of a slab in our DFT code, 4 runs (51 to 156 atoms): 38 to 1,105 s each on 16 vCPUs (AMD EPYC).", "r²SCAN+rVV10 single point of a slab in our DFT code, 3 runs (51 to 156 atoms): 24 to 105 s each on 16 vCPUs (AMD EPYC, Intel Xeon).", "r²SCAN+rVV10 single point of a slab, from further starts of its spins, in our DFT code, 8 runs (51 to 156 atoms): 29 to 494 s each on 16 vCPUs (AMD EPYC, Intel Xeon).", "r²SCAN+rVV10 relaxation of a slab, from further starts of its spins, in our DFT code, 4 runs (51 to 156 atoms): 132 to 2,045 s each on 16 vCPUs (AMD EPYC, Intel Xeon).", "HSE06 band edges of C, at listed points and over the zone, in our DFT code (2 atoms): 6 s on 16 vCPUs (AMD EPYC).", "HSE06 band edges of Si, at listed points and over the zone, in our DFT code (2 atoms): 7 s on 16 vCPUs (AMD EPYC)."]}